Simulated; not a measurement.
{"title": "Diffusion of Ag through hexagonal NbN, as an interstitial", "series": ["Ag in conducting nitrides, between the sites", "Guests in hexagonal NbN, between the sites"], "method": "Plane-wave PAW DFT in our DFT code, in a neutral periodic cell of the ideal crystal, of fixed size, at 0 K, with no zero-point energy or spin–orbit coupling. The learned potential PET-OMat-S 1.0 proposed starting structures, and gives none of the values. r²SCAN relaxed them with quicker settings: a 2×2×2 k-mesh, a smearing of 0.2 eV, coarser grids, larger cores for a host's late metals, and plane waves that fade out around 390 eV. r²SCAN's energies are single points at those structures, on a 6×6×6 mesh (interpolated from a coarser one) with that cutoff at 510 eV and a search for lower electronic and magnetic states, and are extrapolated from a smearing of 0.1 eV to none. PBEsol, RPBE and optB86b-vdW gave single points on the coarse mesh, with spin only where r²SCAN has moments and with those structures stretched to each one's own lattice, and take r²SCAN's correction for the mesh. HSE06 did likewise at r²SCAN's lattice, for r²SCAN's lowest form and highest saddle alone, though a hybrid on so coarse a mesh is unreliable in a conductor.", "search": "The potential found 12 forms and tried 103 paths between them. r²SCAN then made 31 relaxations, screened the saddles that could matter by single points, and made 25 climbing-image elastic bands, from bent starts. No saddle's vibrations were calculated. The search lets the guest push out a host atom that stays near, but adds no other defect to the ideal crystal. This is diffusion through the perfect lattice, while in a real film grain boundaries are often much faster.", "definitions": "The migration barrier is the highest saddle of the lowest path found on which the guest can travel without end, over the defect's lowest form. The highest saddle over the guest's own element is the solution energy plus the barrier. The guest comes from face-centred cubic Ag. A relaxation volume is by how much the defect would swell the crystal at a fixed shape (which the bulk modulus also assumes), and directions are on the conventional cell's three axes.", "known_errors": "Interstitials' barriers in compounds haven't been checked against measurements. In tests, a final mesh 1.6 times as dense moved 9 barriers by 0.01 eV on average (0.4% of their size, and 0.03 eV at most), and 21 vacancies' formation energies by 0.03 eV on average (1.4% of their size, and 0.13 eV at most). Cells of twice the size moved 14 barriers by 0.09 eV on average (3.0% of their size, and 0.39 eV at most), and 12 vacancies' formation energies by 0.07 eV on average (2.3% of their size, and 0.29 eV at most). VASP in our DFT code's place moved 7 barriers by 0.01 eV on average (0.3% of their size, and 0.02 eV at most), and 4 vacancies' formation energies by 0.01 eV on average (0.3% of their size, and 0.02 eV at most). The search can miss a lower path or form. Of 53 routes that a test searched again, twice as hard and with other potentials, 4 ended with a saddle or a resting form over 0.1 eV lower, and 2 with one that much higher, by up to 23% of the barrier. ", "doubts": ["Some of these results are doubtful; see the notes after them."], "host": {"name": "hexagonal NbN", "structure": "WC type", "space_group": "P-6m2 (187)", "r²SCAN lattice constants, Å": [2.953, 2.953, 2.876], "r²SCAN bulk modulus, GPa": 332, "supercell": "128 sites, at least 11.5 Å from their images", "formation energy, eV per atom": {"r²SCAN": -1.33, "PBEsol": -1.33, "RPBE": -0.95, "optB86b-vdW": -1.34}, "r²SCAN mean Bader charges, e": {"Nb": 1.59, "N": -1.59}, "r²SCAN chemical potentials, in eV from the pure elements'": {"Nb-rich": {"Nb": 0.0, "N": -2.66}, "N-rich": {"Nb": -2.66, "N": 0.0}}}, "values": {"migration barrier, eV": {"r²SCAN": 1.54, "PBEsol": 1.47, "RPBE": 1.35, "optB86b-vdW": 1.45, "HSE06": 1.66}, "solution energy, eV": {"r²SCAN": 13.53, "PBEsol": 13.33, "RPBE": 12.89, "optB86b-vdW": 13.24}, "highest saddle over the guest's own element, eV": {"r²SCAN": 15.07, "PBEsol": 14.8, "RPBE": 14.24, "optB86b-vdW": 14.69}, "directions": "That barrier is for travel within the (0 0 1) plane or any equivalent.", "migration barrier in all three dimensions, eV": {"r²SCAN": 2.28, "PBEsol": 2.16, "RPBE": 2.08, "optB86b-vdW": 2.12}, "agreement": "r²SCAN, PBEsol, RPBE and optB86b-vdW put the migration barrier from 1.35 to 1.54 eV, a spread of 12% of r²SCAN's value."}, "rates": {"about": "Each is log₁₀ of a rate in s⁻¹, as ν exp(−E/kT) with that functional's energy. ν is 5.7 THz, the frequency in a sine-shaped well of the limiting hop's r²SCAN height, length and mass. That leaves out the entropy and the number of equivalent hops, which can add two or more decades, and an error of 0.1 eV is 0.75 decades at 400 °C.", "one interstitial's passages over the highest saddle": {"100 °C": {"r²SCAN": -8.1, "PBEsol": -7.1, "RPBE": -5.4, "optB86b-vdW": -6.9}, "400 °C": {"r²SCAN": 1.2, "PBEsol": 1.8, "RPBE": 2.7, "optB86b-vdW": 1.9}, "800 °C": {"r²SCAN": 5.5, "PBEsol": 5.9, "RPBE": 6.4, "optB86b-vdW": 5.9}}}, "the lowest form, in r²SCAN": {"form": "The guest lies off the sites, 1.7 Å from the nearest.", "guest's nearest atoms' distances, Å": {"N": [1.99, 1.99, 1.99], "Nb": [2.43, 2.43, 2.43, 2.43, 2.43, 2.43]}, "guest's Bader charge, e": -0.25, "guest's Bader volume, Å³": 11.9, "guest's moment, μB": 0.0, "relaxation volume, Å³": 24.0, "atoms around the guest (x y z from it, Å)": "N 1.72 1.00 0.00; N -0.01 -1.99 0.00; N -1.73 0.99 0.00; Nb 1.63 -0.94 -1.53; Nb 1.63 -0.94 1.53; Nb 0.00 1.88 -1.53; Nb -1.63 -0.94 -1.53; Nb 0.00 1.88 1.53; Nb -1.63 -0.94 1.53; N 1.49 0.87 -2.89; N 0.00 -1.73 -2.89; N -1.50 0.87 -2.89; N 1.49 0.87 2.89; N 0.00 -1.73 2.89; N -1.50 0.87 2.89; N 2.99 -1.73 0.00; N 0.00 3.46 0.00; N -3.00 -1.73 0.00"}, "the highest saddle, in r²SCAN": {"on a hop in which": "the guest moves 1.09 Å and an atom of Nb moves 0.91 Å", "guest's nearest atoms' distances, Å": {"N": [2.0, 2.0], "Nb": [2.32, 2.39, 2.53, 2.53]}, "guest's Bader charge, e": 0.03, "guest's Bader volume, Å³": 13.0, "guest's moment, μB": 0.0, "relaxation volume, Å³": 28.5, "atoms around the guest (x y z from it, Å)": "N -1.84 -0.15 0.78; N 1.84 -0.15 0.78; Nb 0.00 1.12 -2.03; Nb 0.01 0.94 2.19; Nb -1.58 -1.80 -0.80; Nb 1.58 -1.80 -0.80; N 0.00 -2.61 0.65; N 0.00 2.68 0.79; N -1.67 -0.14 -2.26; N 1.68 -0.13 -2.26; Nb -1.51 -1.73 2.11; Nb 1.52 -1.73 2.10; Nb -2.97 0.82 -0.78; Nb 2.97 0.82 -0.78; N 0.00 -2.61 -2.22"}, "path": {"about": "Energies here are r²SCAN's with the quicker settings, over form A, which is the lowest with the final ones. These hops can be repeated without end, and each round advances the guest by 2.56 Å along [2 1 0] on average.", "forms": {"A": {"energy, eV": 0.0, "form": "The guest lies off the sites, 1.7 Å from the nearest."}, "B": {"energy, eV": 1.18, "form": "The guest lies off the sites, 1.4 Å from the nearest. Empty or shared site: Nb (1.4 Å from the guest). An atom of Nb (2.4 Å from the guest) lies off the sites, 1.89 Å from an atom of N."}, "C": {"energy, eV": 0.09, "form": "The guest is on a site of Nb, 0.57 Å from its centre. Empty or shared site: Nb (3.5 Å from the guest). An atom of Nb (2.3 Å from the guest) lies off the sites, 2.01 Å from an atom of N. An atom of Nb (4.5 Å from the guest) lies off the sites, 1.93 Å from an atom of N."}}, "hops": [{"from": "A", "to": "B", "in which": "an atom of Nb moves 0.84 Å and the guest moves 0.83 Å", "top, eV": 1.21}, {"from": "B", "to": "C", "in which": "the guest moves 1.09 Å and an atom of Nb moves 0.91 Å", "top, eV": 1.49}, {"from": "C", "to": "B", "in which": "the guest moves 1.09 Å and an atom of Nb moves 0.91 Å", "top, eV": 1.49}, {"from": "B", "to": "A", "in which": "an atom of Nb moves 0.84 Å and the guest moves 0.83 Å", "top, eV": 1.21}]}, "notes_on_the_results": {"doubts": ["With the quicker settings r²SCAN also found a structure 0.50 eV under the lowest interstitial, in which the defect has come apart or disordered the host. It isn't counted."]}, "run_times": ["r²SCAN relaxation of the perfect supercell, in our DFT code (128 atoms): 78 s on 16 vCPUs (AMD EPYC).", "r²SCAN single points at the full cutoff, on the fine mesh with a search for lower electronic states, and on the coarse mesh, in our DFT code, 6 runs (128 to 129 atoms): 542 to 1,842 s each on 16 vCPUs (AMD EPYC, Intel Xeon).", "single points in PBEsol, RPBE, optB86b-vdW, in our DFT code, 2 runs (128 to 129 atoms): 111 to 3,008 s each on 8 vCPUs (AMD EPYC, AMD EPYC 9755).", "relaxations of a reference crystal or molecule in each functional, in our DFT code, 8 runs (1 to 2 atoms): 7 to 19 s each on 8 vCPUs (AMD EPYC).", "a search for forms and paths with the learned potential PET-OMat-S 1.0, which only proposes structures, 2 runs (129 atoms): 2,181 to 2,511 s each on 8 vCPUs (AMD EPYC).", "a stretch of the search for the lowest path, which is many r²SCAN relaxations and elastic bands, in our DFT code, 7 runs (129 atoms): 901 to 5,758 s each on 16 vCPUs (AMD EPYC, Intel Xeon).", "single points in HSE06, in our DFT code (129 atoms): 53 s on one H100."]}